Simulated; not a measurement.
{"material": "P-4m2 InGaSb₂(100) [zincblende (110)] on Pnma PbBr₂(100)", "family": "junctions of semiconductors and insulators", "design": {"substrate": "PbBr2", "film": "InGaSb2", "fit": 1}, "method": "One abrupt interface between two stoichiometric slabs in vacuum, at 0 K, with the film strained to the substrate. Indices are on the axes of each space group's standard setting. Each crystal was relaxed beforehand in r²SCAN+rVV10 in VASP. The learned potential PET-MAD ranked its faces and endings, and with D3 chose the arrangement, and but for magnetic metals and some other magnets set the film's thinning and inner displacements and each slab's far face, which DFT holds as they are. r²SCAN+rVV10 in our DFT code (PAW, 480 eV, dipole correction) relaxed up to 6 Å on each side of the interface, and the same atoms of each slab alone, for up to three pairs of endings. The values are those of the pair with the highest work of separation less the cost of its two cuts, which is the potential's less what the bare slabs gain in DFT. Band edges are those of the unstrained bulk crystals in HSE06, plus any spin–orbit shift, lined up by the atoms' potentials in each slab's middle, and followed to the interface along any field there. The spin–orbit shifts of PbBr₂ and InGaSb₂ are HSE06's own, on that build. They're how far the whole zone's edges move, against the mean potential, when the coupling is turned on.", "check_against_measurements": {"summary": "The valence offsets were compared with published measurements on 103 pairs, whatever face was measured, and the conduction offsets on 40, many of them derived from measured gaps. They were 0.91 and 0.93 eV off (root mean square). Half of the valence offsets were within 0.38 eV, but 19 missed by over 1 eV, and the worst by 3.9 eV. Sorted afterwards, those with a face that is said to be made neutral by a partly filled plane, or with a warning of a field, did no better than predicting no change, and those with a gap of over 6 eV were about 1.2 eV off. The work and the dipole are unchecked. About a fifth of the library was added after this comparison: most of its magnets, ordered alloys and semimetals, every crystal of over 24 atoms, and those with Pr, Nd or a noble gas.", "properties": {"valence offset": {"bar": "missed, with a mean error in a change of 0.92 eV, against a bar of 0.35 and 1.76 for predicting no change", "least_change_taken_as_resolved": "0.95 eV"}, "conduction offset": {"bar": "missed, with a mean error in a change of 0.70 eV, against a bar of 0.35 and 1.42 for predicting no change", "least_change_taken_as_resolved": "0.95 eV"}}}, "warnings": ["Under this face, InGaSb₂'s ordered cell has planes with unlike shares of In and Ga, where a random alloy's are alike. So its bare levels and the values belong to this ordering and ending, and needn't be the alloy's.", "InGaSb₂ is a small ordered cell, which stands for a crystal whose mixed atoms are usually disordered. Its gap and band edges may differ from a random one's by a few tenths of an eV.", "Nothing tests how far the two crystals would react in time, or whether this interface could be grown. Other faces, endings or oxygen contents can give very different values."], "caution": "Some of these results are doubtful; see the notes after them.", "substrate": {"formula": "PbBr2", "space_group": "Pnma", "lattice_lengths_A": [8.011, 4.732, 9.574], "face": "(100)", "cells_in_the_ending": 1, "outer_planes_before_relaxing": "Br, Br at 1.3 Å, Pb₂ at 2.1 Å (the cut goes through a plane of Br₂, and leaves it partly filled, with Br)", "on_the_relaxed_bare_face": "each element's outermost atom lies at a depth of 0.0 Å for Br and 1.7 Å for Pb", "hse06_gap_eV": 3.39, "r2scan_rvv10_gap_without_spin_orbit_coupling_eV": 3.55, "spin_orbit_coupling_included": true, "bare_ionisation_energy_eV": 7.84, "bare_electron_affinity_eV": 4.45}, "film": {"formula": "InGaSb2", "space_group": "P-4m2", "lattice_lengths_A": [4.445, 4.445, 6.388], "face": "(100)", "cells_in_the_ending": 1, "outer_planes_before_relaxing": "GaSb, InSb at 2.2 Å", "on_the_relaxed_bare_face": "each element's outermost atom lies at a depth of 0.0 Å for Sb, 0.9 Å for Ga and 2.4 Å for In", "note": "The lattice lengths are the unstrained crystal's, and the bare levels the strained film's.", "hse06_gap_eV": 0.08, "r2scan_rvv10_gap_without_spin_orbit_coupling_eV": 0.06, "spin_orbit_coupling_included": true, "bare_ionisation_energy_eV": 4.48, "bare_electron_affinity_eV": 4.4}, "fit": "5 cells of InGaSb₂(100) on 3 of PbBr₂(100), with [02-1] along [011], in 135.9 Å² and 190 atoms; the film is strained by +0.4% and −4.6% in the plane and +1.1% along its normal", "values": {"valence_offset_eV": 2.85, "conduction_offset_eV": -0.46, "work_of_separation_J_per_m2": 0.49, "shortest_distance_across_A": 2.5, "interface_dipole_eV": -0.51, "alignment": "straddling (type I), with the lower conduction edge in InGaSb₂ and the higher valence edge in InGaSb₂"}, "standard_errors": {}, "definitions": {"valence_offset_eV": "The film's valence edge less the substrate's.", "conduction_offset_eV": "The film's conduction edge less the substrate's.", "work_of_separation_J_per_m2": "The energy to part the interface into two relaxed slabs, with the film still strained.", "shortest_distance_across_A": "The shortest distance between an atom of the substrate and one of the film.", "interface_dipole_eV": "How far joining raises the film's levels against the substrate's, from where a common vacuum level puts them."}, "search": ["the learned potential PET-MAD, with D3's dispersion, relaxed 64 placings of 4 pairs of endings, and has a work of separation of 0.43 J/m² for this one", "PbBr₂ ends, before relaxing and in one cell of its face, in Br, Br at 1.3 Å, Pb₂ at 2.1 Å (the cut goes through a plane of Br₂, and leaves it partly filled, with Br)", "InGaSb₂ ends, before relaxing and in one cell of its face, in GaSb, InSb at 2.2 Å", "InGaSb₂'s indices are on its ordered cell's axes, and its (100) is the (110) face of its parent zincblende"], "other_endings": ["in the same DFT with InGaSb₂ ending in InSb, GaSb at 2.2 Å, which ranks 0.09 J/m² behind: valence offset +3.07 eV, conduction offset −0.24 eV, dipole −0.45 eV and work of separation 0.41 J/m², with a bare ionisation energy of 4.33 eV for InGaSb₂ and In–Br nearest across (its joined cell's furthest atom, of Br, moved 3.43 Å; less sure, for a rearranged joined cell and a rearranged bare slab)", "in the same DFT with PbBr₂ ending in Br, Pb at 1.0 Å, Br₂ at 2.9 Å (the cut goes through a plane of Pb₂, and leaves it partly filled, with Pb), which ranks 0.15 J/m² behind: valence offset +2.88 eV, conduction offset −0.43 eV, dipole −0.15 eV and work of separation 0.32 J/m², with a bare ionisation energy of 7.51 eV for PbBr₂ and Ga–Br nearest across (its joined cell's furthest atom, of Br, moved 2.06 Å; less sure, for a rearranged joined cell and the start of a reaction or of mixing)"], "bonding": "shortest distance across 2.50 Å (Ga–Br, the film's atom first); contacts within 1.17 times their covalent radii and 0.7 Å of both atoms' shortest: Ga–Br 3.7 per nm² at 2.50–2.64 Å, Sb–Pb 2.2 per nm² at 3.10–3.23 Å", "structure": {"cell_A": [[4.732, 9.574, 0.0], [-9.463, 9.574, 0.0], [0.0, 0.0, 56.0]], "symbols": "Br Br Pb Pb Br Br Br Br Pb Pb Br Br Br Br Pb Pb Br Br Br Br Pb Pb Br Br Br Br Pb Pb Br Br Br Br Pb Pb Br Br Br Br Pb Pb Br Br Br Br Pb Pb Br Br Br Br Pb Pb Br Br Br Br Pb Pb Br Br Br Br Pb Pb Br Br Br Br Pb Pb Br Br Br Br Pb Pb Br Br Br Br Pb Pb Br Br Br Br Pb Pb Br Br In Sb Ga Sb In Sb Ga Sb In Sb Ga Sb In Sb Ga Sb In Sb Ga Sb In Sb Ga Sb In Sb Ga Sb In Sb Ga Sb In Sb Ga Sb In Sb Ga Sb In Sb Ga Sb In Sb Ga Sb In Sb Ga Sb In Sb Ga Sb In Sb Ga Sb In Sb Ga Sb In Sb Ga Sb In Sb Ga Sb In Sb Ga Sb In Sb Ga Sb In Sb Ga Sb In Sb Ga Sb In Sb Ga Sb In Sb Ga Sb In Sb Ga Sb", "substrate_atoms": 90, "positions_from_the_learned_potential_A": [[-5.89, 6.45, 7.07], [-8.27, 9.35, 7.98], [-3.48, 15.92, 8.83], [-1.19, 10.67, 9.4], [-1.18, 13.65, 9.79], [-5.92, 8.07, 10.91], [-3.55, 11.19, 11.36], [-3.55, 15.12, 12.25], [-8.28, 8.7, 12.99], [-1.18, 13.49, 13.24], [-1.18, 10.32, 13.98], [-5.91, 6.34, 14.98], [-3.55, 12.81, 15.26], [-8.28, 8.82, 16.26], [-3.55, 15.23, 16.99], [-1.18, 10.45, 17.25], [-1.18, 13.61, 17.98], [-5.91, 8.02, 18.98], [-3.55, 11.13, 19.27], [-3.55, 15.11, 20.26], [-8.28, 8.7, 21.0], [-1.18, 13.49, 21.25], [-1.2, 10.33, 22.13], [-5.96, 6.51, 22.84], [-5.12, 13.05, 24.43], [-8.63, 9.1, 24.45], [-3.54, 15.24, 25.67], [-1.0, 10.1, 25.59], [-1.6, 13.2, 24.74], [-3.52, 10.16, 27.22], [-5.89, 16.02, 7.07], [1.19, 9.35, 7.98], [1.25, 6.34, 8.83], [-5.92, 10.67, 9.4], [-5.91, 13.65, 9.79], [3.54, 8.07, 10.91], [-8.28, 11.19, 11.36], [1.18, 5.55, 12.25], [1.18, 8.7, 12.99], [-5.91, 13.49, 13.24], [-5.91, 10.32, 13.98], [-5.91, 15.92, 14.98], [1.18, 3.23, 15.26], [1.18, 8.82, 16.26], [1.18, 5.66, 16.99], [-5.91, 10.45, 17.25], [-5.91, 13.61, 17.98], [3.55, 8.02, 18.98], [-8.28, 11.13, 19.27], [1.18, 5.54, 20.26], [1.18, 8.7, 21.0], [-5.91, 13.49, 21.25], [-5.9, 10.33, 22.08], [-5.97, 16.09, 22.75], [1.0, 3.19, 23.27], [1.53, 8.91, 24.59], [1.32, 5.77, 24.63], [-5.95, 10.27, 25.25], [-6.23, 15.77, 27.0], [-6.82, 8.05, 27.24], [-1.15, 6.45, 7.07], [-3.54, 9.35, 7.98], [-3.48, 6.34, 8.83], [3.55, 10.67, 9.4], [-1.18, 4.07, 9.79], [-1.19, 8.07, 10.91], [1.18, 11.19, 11.36], [-3.55, 5.55, 12.25], [-3.55, 8.7, 12.99], [-1.18, 3.92, 13.24], [3.55, 10.32, 13.98], [-1.18, 6.34, 14.98], [1.18, 12.81, 15.26], [-3.55, 8.82, 16.26], [-3.55, 5.66, 16.99], [3.55, 10.45, 17.25], [-1.18, 4.04, 17.98], [-1.18, 8.02, 18.98], [1.18, 11.13, 19.27], [-3.55, 5.54, 20.26], [-3.55, 8.7, 21.0], [-1.18, 3.92, 21.25], [3.53, 10.32, 21.86], [-1.11, 6.41, 23.01], [1.43, 12.78, 23.21], [-3.56, 8.57, 24.31], [-3.9, 5.62, 24.85], [-1.2, 1.42, 25.29], [-0.81, 4.49, 26.56], [0.76, 11.98, 27.09], [-3.85, 15.76, 48.16], [0.18, 12.37, 48.93], [-0.32, 13.38, 46.51], [-2.91, 13.82, 46.44], [-3.64, 15.34, 44.21], [0.29, 12.15, 44.21], [-0.34, 13.44, 41.96], [-2.92, 13.86, 41.96], [-3.64, 15.34, 39.71], [0.29, 12.15, 39.71], [-0.34, 13.44, 37.47], [-2.92, 13.86, 37.47], [-3.64, 15.34, 35.22], [0.29, 12.15, 35.22], [-0.35, 13.47, 33.02], [-2.94, 13.89, 32.94], [-3.65, 15.37, 30.63], [0.32, 12.09, 30.87], [-0.31, 13.61, 28.83], [-2.91, 13.9, 28.38], [-1.01, 10.02, 48.16], [3.02, 6.62, 48.93], [2.52, 7.64, 46.51], [-0.07, 8.07, 46.44], [-0.8, 9.6, 44.21], [3.13, 6.4, 44.21], [2.5, 7.69, 41.96], [-0.08, 8.11, 41.96], [-0.8, 9.6, 39.71], [3.13, 6.4, 39.71], [2.5, 7.69, 37.47], [-0.08, 8.11, 37.47], [-0.8, 9.6, 35.22], [3.13, 6.4, 35.22], [2.48, 7.73, 33.02], [-0.1, 8.15, 32.92], [-0.81, 9.55, 30.56], [3.11, 6.41, 30.82], [2.39, 7.89, 28.74], [-0.16, 8.22, 28.16], [1.83, 4.27, 48.16], [-3.61, 10.45, 48.93], [-4.1, 11.47, 46.51], [-6.7, 11.9, 46.44], [-7.43, 13.43, 44.21], [-3.5, 10.23, 44.21], [-4.13, 11.52, 41.96], [-6.71, 11.94, 41.96], [-7.43, 13.43, 39.71], [-3.5, 10.23, 39.71], [-4.13, 11.52, 37.47], [-6.71, 11.94, 37.47], [-7.43, 13.43, 35.22], [-3.5, 10.23, 35.22], [-4.15, 11.57, 33.06], [-6.73, 12.0, 32.92], [-7.41, 13.41, 30.55], [-3.5, 10.24, 30.9], [-4.34, 11.77, 28.94], [-6.82, 12.05, 28.14], [-4.8, 8.1, 48.16], [-0.77, 4.71, 48.93], [-1.27, 5.72, 46.51], [-3.86, 6.16, 46.44], [-4.59, 7.68, 44.21], [-0.66, 4.49, 44.21], [-1.29, 5.78, 41.96], [-3.87, 6.2, 41.96], [-4.59, 7.68, 39.71], [-0.66, 4.49, 39.71], [-1.29, 5.78, 37.47], [-3.87, 6.2, 37.47], [-4.59, 7.68, 35.22], [-0.66, 4.49, 35.22], [-1.28, 5.79, 32.99], [-3.87, 6.23, 32.92], [-4.55, 7.66, 30.57], [-0.64, 4.48, 30.76], [-1.38, 5.92, 28.69], [-3.9, 6.3, 28.17], [-1.96, 2.36, 48.16], [-7.39, 8.54, 48.93], [-7.89, 9.55, 46.51], [3.71, 9.99, 46.44], [-1.75, 1.94, 44.21], [-7.28, 8.32, 44.21], [-7.91, 9.61, 41.96], [3.7, 10.03, 41.96], [-1.75, 1.94, 39.71], [-7.28, 8.32, 39.71], [-7.91, 9.61, 37.47], [3.7, 10.03, 37.47], [-1.75, 1.94, 35.22], [-7.28, 8.32, 35.22], [-7.93, 9.68, 33.06], [3.68, 10.08, 32.91], [-1.71, 1.91, 30.53], [-7.23, 8.3, 30.95], [-7.84, 9.75, 28.88], [3.82, 10.03, 28.25]], "relaxed_positions_A": [[-5.89, 6.45, 7.07], [-8.27, 9.35, 7.98], [-3.48, 15.92, 8.83], [-1.19, 10.67, 9.4], [-1.18, 13.65, 9.79], [-5.92, 8.07, 10.91], [-3.55, 11.19, 11.36], [-3.55, 15.12, 12.25], [-8.28, 8.7, 12.99], [-1.18, 13.49, 13.24], [-1.18, 10.32, 13.98], [-5.91, 6.34, 14.98], [-3.55, 12.81, 15.26], [-8.28, 8.82, 16.26], [-3.55, 15.23, 16.99], [-1.18, 10.45, 17.25], [-1.18, 13.61, 17.98], [-5.91, 8.02, 18.98], [-3.55, 11.13, 19.27], [-3.55, 15.11, 20.26], [-8.28, 8.7, 21.0], [-1.18, 13.49, 21.25], [-1.21, 10.34, 22.1], [-5.99, 6.53, 22.8], [-5.12, 13.06, 24.4], [-8.63, 9.11, 24.43], [-3.54, 15.29, 25.6], [-0.98, 10.07, 25.64], [-1.6, 13.24, 24.73], [-3.54, 10.12, 27.21], [-5.89, 16.02, 7.07], [1.19, 9.35, 7.98], [1.25, 6.34, 8.83], [-5.92, 10.67, 9.4], [-5.91, 13.65, 9.79], [3.54, 8.07, 10.91], [-8.28, 11.19, 11.36], [1.18, 5.55, 12.25], [1.18, 8.7, 12.99], [-5.91, 13.49, 13.24], [-5.91, 10.32, 13.98], [-5.91, 15.92, 14.98], [1.18, 3.23, 15.26], [1.18, 8.82, 16.26], [1.18, 5.66, 16.99], [-5.91, 10.45, 17.25], [-5.91, 13.61, 17.98], [3.55, 8.02, 18.98], [-8.28, 11.13, 19.27], [1.18, 5.54, 20.26], [1.18, 8.7, 21.0], [-5.91, 13.49, 21.25], [-5.89, 10.33, 22.05], [-5.96, 16.1, 22.72], [1.01, 3.19, 23.25], [1.54, 8.92, 24.56], [1.33, 5.78, 24.63], [-5.94, 10.27, 25.25], [-6.24, 15.73, 27.0], [-6.8, 8.04, 27.2], [-1.15, 6.45, 7.07], [-3.54, 9.35, 7.98], [-3.48, 6.34, 8.83], [3.55, 10.67, 9.4], [-1.18, 4.07, 9.79], [-1.19, 8.07, 10.91], [1.18, 11.19, 11.36], [-3.55, 5.55, 12.25], [-3.55, 8.7, 12.99], [-1.18, 3.92, 13.24], [3.55, 10.32, 13.98], [-1.18, 6.34, 14.98], [1.18, 12.81, 15.26], [-3.55, 8.82, 16.26], [-3.55, 5.66, 16.99], [3.55, 10.45, 17.25], [-1.18, 4.04, 17.98], [-1.18, 8.02, 18.98], [1.18, 11.13, 19.27], [-3.55, 5.54, 20.26], [-3.55, 8.7, 21.0], [-1.18, 3.92, 21.25], [3.53, 10.32, 21.84], [-1.11, 6.41, 22.99], [1.42, 12.78, 23.17], [-3.56, 8.59, 24.27], [-3.92, 5.62, 24.85], [-1.21, 1.44, 25.29], [-0.78, 4.5, 26.53], [0.78, 11.99, 27.05], [-3.85, 15.77, 48.14], [0.18, 12.38, 48.92], [-0.32, 13.39, 46.5], [-2.91, 13.83, 46.42], [-3.64, 15.35, 44.19], [0.29, 12.16, 44.19], [-0.34, 13.45, 41.94], [-2.92, 13.87, 41.94], [-3.64, 15.35, 39.7], [0.29, 12.16, 39.7], [-0.34, 13.45, 37.45], [-2.92, 13.87, 37.45], [-3.64, 15.35, 35.2], [0.29, 12.16, 35.2], [-0.35, 13.47, 33.01], [-2.94, 13.9, 32.91], [-3.65, 15.37, 30.6], [0.32, 12.08, 30.85], [-0.34, 13.59, 28.82], [-2.92, 13.91, 28.31], [-1.01, 10.03, 48.14], [3.02, 6.63, 48.92], [2.52, 7.65, 46.5], [-0.07, 8.08, 46.42], [-0.8, 9.61, 44.19], [3.13, 6.41, 44.19], [2.5, 7.7, 41.94], [-0.08, 8.12, 41.94], [-0.8, 9.61, 39.7], [3.13, 6.41, 39.7], [2.5, 7.7, 37.45], [-0.08, 8.12, 37.45], [-0.8, 9.61, 35.2], [3.13, 6.41, 35.2], [2.48, 7.73, 33.0], [-0.1, 8.15, 32.89], [-0.82, 9.56, 30.55], [3.11, 6.4, 30.8], [2.4, 7.87, 28.72], [-0.16, 8.2, 28.15], [1.83, 4.28, 48.14], [-3.6, 10.46, 48.92], [-4.1, 11.48, 46.5], [-6.69, 11.91, 46.42], [-7.42, 13.44, 44.19], [-3.49, 10.24, 44.19], [-4.12, 11.53, 41.94], [-6.71, 11.95, 41.94], [-7.42, 13.44, 39.7], [-3.49, 10.24, 39.7], [-4.12, 11.53, 37.45], [-6.71, 11.95, 37.45], [-7.42, 13.44, 35.2], [-3.49, 10.24, 35.2], [-4.14, 11.57, 33.05], [-6.72, 12.01, 32.89], [-7.42, 13.41, 30.52], [-3.5, 10.24, 30.88], [-4.33, 11.77, 28.92], [-6.82, 12.03, 28.12], [-4.79, 8.11, 48.14], [-0.77, 4.72, 48.92], [-1.26, 5.73, 46.5], [-3.85, 6.17, 46.42], [-4.59, 7.69, 44.19], [-0.65, 4.5, 44.19], [-1.28, 5.79, 41.94], [-3.87, 6.21, 41.94], [-4.59, 7.69, 39.7], [-0.65, 4.5, 39.7], [-1.28, 5.79, 37.45], [-3.87, 6.21, 37.45], [-4.59, 7.69, 35.2], [-0.65, 4.5, 35.2], [-1.28, 5.8, 32.98], [-3.87, 6.23, 32.89], [-4.55, 7.67, 30.55], [-0.64, 4.48, 30.75], [-1.38, 5.91, 28.67], [-3.91, 6.26, 28.15], [-1.95, 2.37, 48.14], [-7.39, 8.55, 48.92], [-7.89, 9.56, 46.5], [3.72, 10.0, 46.42], [-1.75, 1.95, 44.19], [-7.28, 8.33, 44.19], [-7.91, 9.62, 41.94], [3.7, 10.04, 41.94], [-1.75, 1.95, 39.7], [-7.28, 8.33, 39.7], [-7.91, 9.62, 37.45], [3.7, 10.04, 37.45], [-1.75, 1.95, 35.2], [-7.28, 8.33, 35.2], [-7.93, 9.68, 33.05], [3.69, 10.08, 32.89], [-1.71, 1.92, 30.51], [-7.23, 8.28, 30.94], [-7.84, 9.73, 28.87], [3.82, 10.01, 28.23]], "largest_force_eV_per_A": 0.053}, "notes_on_the_results": {"warnings": ["PbBr₂'s bare levels, and so the dipole, are those of its partly filled plane, and may be far from a real surface's. So may the line-up, where the crystals hardly bond.", "Spin–orbit coupling may close or invert InGaSb₂'s gap, so its edges may be out by a few tenths of an eV.", "The joined cell has rearranged, moving an atom of Br in PbBr₂ by 3.4 Å, and another search could end elsewhere.", "Alone, the slab of PbBr₂ has rearranged, moving an atom of Br by 3.8 Å. Its bare levels are that slab's, and the work is measured against it.", "The comparison with measurements had no search of the whole zone, and took every spin–orbit shift from r²SCAN, so it doesn't test how the edges of PbBr₂ and InGaSb₂ are found here."]}, "run_times": ["structure search with the learned potential PET-MAD and D3 (190 atoms): 599 s on 16 vCPUs (AMD EPYC).", "r²SCAN+rVV10 potentials and edges of a bulk crystal in our DFT code, 2 runs (4 to 12 atoms): 4 to 5 s each on 16 vCPUs (AMD EPYC).", "HSE06 band edges of a bulk crystal in our DFT code, 2 runs (4 to 12 atoms): 6 to 11 s each on 16 vCPUs (AMD EPYC).", "r²SCAN+rVV10 relaxation of a slab in our DFT code, 7 runs (90 to 190 atoms): 63 to 1,877 s each on 16 vCPUs (AMD EPYC, Intel Xeon).", "r²SCAN+rVV10 single point of a slab in our DFT code, 7 runs (90 to 190 atoms): 22 to 311 s each on 16 vCPUs (AMD EPYC, Intel Xeon).", "HSE06 band edges of PbBr₂, at listed points and over the zone, in our DFT code (12 atoms): 16 s on 16 vCPUs (AMD EPYC).", "HSE06 band edges of PbBr₂ over the zone, without and with spin–orbit coupling, each started from r²SCAN, in our DFT code (12 atoms): 86 s on 16 vCPUs (Intel Xeon).", "HSE06 band edges of InGaSb₂, at listed points and over the zone, in our DFT code (4 atoms): 8 s on 16 vCPUs (AMD EPYC).", "HSE06 band edges of InGaSb₂ over the zone, without and with spin–orbit coupling, each started from r²SCAN, in our DFT code (4 atoms): 70 s on 16 vCPUs (Intel Xeon)."]}